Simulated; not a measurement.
{"formula": "La4InSi3", "space_group": "Pmm2", "property": "Bader charges", "method": {"name": "r²SCAN, with Bader's analysis of the density", "program": "our DFT code", "known_error": "In our tests on over 100 crystals, our DFT code's and VASP's mean charges of an element differed by 0.01 e in the median, and by about 0.3 e at most, in perchlorates, where our DFT code's match a calculation with all the electrons."}, "notes": ["Sites are numbered by element in the order of the structure's list, and are given only where an element's atoms differ by 0.05 e or more.", "A Bader charge is not an oxidation state: in a salt it's usually smaller, and in an alloy it also counts how the atoms share the space.", "Our own script averages the atoms' charges, and gives any maximum of the density on a bond between two like atoms of a non-metal or metalloid to those atoms.", "Electrons between the atoms, as in an electride, count as an atom's unless the density has a maximum there.", "The remaining notes are on the crystal's structure and ground state.", "r²SCAN can give a metal moments that are too large, or that the real one lacks, and can choose the wrong order."], "values": {"mean_charges_e": {"La": 1.24, "In": -1.03, "Si": -1.31}, "charges_of_unlike_sites_e": {"La1": 1.23, "La2": 1.29, "La3": 1.25, "La4": 1.19, "Si1": -1.24, "Si2": -1.45, "Si3": -1.24}, "mean_basin_volumes_Å3": {"La": 26.3, "In": 30.9, "Si": 28.6}}, "structure": {"cell": {"a": 4.147, "b": 4.611, "c": 11.605}, "sites": [["La", "1a", 0, 0, 0], ["La", "1b", 0, 0.5, 0.4849], ["La", "1c", 0.5, 0, 0.2742], ["La", "1d", 0.5, 0.5, 0.7853], ["In", "1a", 0, 0, 0.7015], ["Si", "1b", 0, 0.5, 0.2003], ["Si", "1c", 0.5, 0, 0.5534], ["Si", "1d", 0.5, 0.5, 0.0718]], "relaxed_in": "r²SCAN", "starting_structure": "a guess, made by putting other elements into another crystal's structure, and relaxing or resizing it with learned potentials"}, "ground_state": {"method": "r²SCAN", "program": "our DFT code", "energy_above_hull_meV_per_atom": 29, "magnetic_order": "ferrimagnetic", "kind_of_order_is_decided_in_this_method": false}, "run_times": {"this_property": ["Our DFT code, r²SCAN single point with Bader charges (8 atoms, 432 k-points, spin-polarised): 46 s on 16 vCPUs (AMD EPYC)."]}}